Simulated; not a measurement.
{"material": "Ia-3 In₂O₃(100) on P3₁21 GeO₂(10-11)", "family": "junctions of semiconductors and insulators", "design": {"substrate": "GeO2 P3_121", "film": "In2O3", "fit": 1}, "method": "One abrupt interface between two stoichiometric slabs in vacuum, at 0 K, with the film strained to the substrate. Indices are on the axes of each space group's standard setting. Each crystal was relaxed beforehand in r²SCAN+rVV10 in VASP. The learned potential PET-MAD ranked its faces and endings, and with D3 chose the arrangement, and but for magnetic metals and some other magnets set the film's thinning and inner displacements and each slab's far face, which DFT holds as they are. r²SCAN+rVV10 in our DFT code (PAW, 480 eV, dipole correction) relaxed up to 6 Å on each side of the interface, and the same atoms of each slab alone, for up to three pairs of endings. The values are those of the pair with the highest work of separation less the cost of its two cuts, which is the potential's less what the bare slabs gain in DFT. That pair's bare substrate is then looked up in a table, made once beforehand, of the slabs that this library's calculations relaxed for the same cut of that face. The lowest in the same cell and on the same k-mesh is taken, unless one on another mesh, or in a smaller cell that tiles this one, is clearly lower. Any with more paired anions is passed over. The table's slab is run as it stands, in this cell and on this k-mesh, and here it's 0.43 J/m² lower than the search's own. So the work of separation, the substrate's bare levels and the dipole are that slab's. The bare film is the search's own, and may not be its lowest. The field that carries the joined cell's band edges to the interface is still fitted with the search's own slab. Band edges are those of the unstrained bulk crystals in HSE06, plus any spin–orbit shift, lined up by the atoms' potentials in each slab's middle, and followed to the interface along any field there. The spin–orbit shifts of GeO₂ and In₂O₃ are from r²SCAN in VASP. A bare slab's levels follow its field only until a band edge reaches the Fermi level, but the dipole follows it all the way, as the joined cell's levels do.", "check_against_measurements": {"summary": "The valence offsets were compared with published measurements on 103 pairs, whatever face was measured, and the conduction offsets on 40, many of them derived from measured gaps. They were 0.91 and 0.93 eV off (root mean square). Half of the valence offsets were within 0.38 eV, but 19 missed by over 1 eV, and the worst by 3.9 eV. Sorted afterwards, those with a face that is said to be made neutral by a partly filled plane, or with a warning of a field, did no better than predicting no change, and those with a gap of over 6 eV were about 1.2 eV off. The work and the dipole are unchecked. About a fifth of the library was added after this comparison: most of its magnets, ordered alloys and semimetals, every crystal of over 24 atoms, and those with Pr, Nd or a noble gas.", "properties": {"valence offset": {"bar": "missed, with a mean error in a change of 0.92 eV, against a bar of 0.35 and 1.76 for predicting no change", "least_change_taken_as_resolved": "0.95 eV"}, "conduction offset": {"bar": "missed, with a mean error in a change of 0.70 eV, against a bar of 0.35 and 1.42 for predicting no change", "least_change_taken_as_resolved": "0.95 eV"}}}, "warnings": ["Only those faces of In₂O₃ that have small cells were tried, so it may have one of lower energy.", "Nothing tests how far the two crystals would react in time, or whether this interface could be grown. Other faces, endings or oxygen contents can give very different values."], "caution": "Some of these results are doubtful; see the notes after them.", "substrate": {"formula": "GeO2", "space_group": "P3_121", "lattice_lengths_A": [4.927, 4.927, 5.651], "face": "(10-11)", "cells_in_the_ending": 1, "outer_planes_before_relaxing": "O, GeO at 0.9 Å, GeO₂ at 1.3 Å, GeO at 1.8 Å", "on_the_relaxed_bare_face": "each element's outermost atom lies at a depth of 0.0 Å for O and 1.1 Å for Ge", "hse06_gap_eV": 5.43, "r2scan_rvv10_gap_without_spin_orbit_coupling_eV": 4.14, "spin_orbit_coupling_included": true, "bare_ionisation_energy_eV": 9.49, "bare_electron_affinity_eV": 4.06}, "film": {"formula": "In2O3", "space_group": "Ia-3", "lattice_lengths_A": [10.15, 10.15, 10.15], "face": "(100)", "cells_in_the_ending": 1, "outer_planes_before_relaxing": "O₂, In₂ at 1.2 Å, In₂ at 1.5 Å, O₆ at 2.3 Å (the cut goes through a plane of O₈, and leaves it partly filled, with O₂)", "on_the_relaxed_bare_face": "each element's outermost atom lies at a depth of 0.0 Å for O and 1.1 Å for In", "note": "The lattice lengths are the unstrained crystal's, and the bare levels the strained film's.", "hse06_gap_eV": 2.6, "r2scan_rvv10_gap_without_spin_orbit_coupling_eV": 1.61, "spin_orbit_coupling_included": true, "bare_ionisation_energy_eV": 8.19, "bare_electron_affinity_eV": 5.58}, "fit": "1 cell of In₂O₃(100) on 3 of GeO₂(10-11), with [010] along [1-10-1], in 104.7 Å² and 322 atoms; the film is strained by +3.0% and −1.3% in the plane and −0.8% along its normal", "values": {"valence_offset_eV": 2.22, "conduction_offset_eV": -0.61, "work_of_separation_J_per_m2": 1.42, "shortest_distance_across_A": 1.7, "interface_dipole_eV": 0.87, "alignment": "straddling (type I), with the lower conduction edge in In₂O₃ and the higher valence edge in In₂O₃"}, "standard_errors": {}, "definitions": {"valence_offset_eV": "The film's valence edge less the substrate's.", "conduction_offset_eV": "The film's conduction edge less the substrate's.", "work_of_separation_J_per_m2": "The energy to part the interface into two relaxed slabs, with the film still strained.", "shortest_distance_across_A": "The shortest distance between an atom of the substrate and one of the film.", "interface_dipole_eV": "How far joining raises the film's levels against the substrate's, from where a common vacuum level puts them."}, "search": ["the learned potential PET-MAD, with D3's dispersion, relaxed 48 placings of 2 pairs of endings, and has a work of separation of 1.87 J/m² for this one, against its own bare slabs", "GeO₂ ends, before relaxing and in one cell of its face, in O, GeO at 0.9 Å, GeO₂ at 1.3 Å, GeO at 1.8 Å", "In₂O₃ ends, before relaxing and in one cell of its face, in O₂, In₂ at 1.2 Å, In₂ at 1.5 Å, O₆ at 2.3 Å (the cut goes through a plane of O₈, and leaves it partly filled, with O₂)"], "other_endings": ["with In₂O₃ ending in O, In₂ at 1.2 Å, In₂ at 1.5 Å, O₇ at 2.4 Å (the cut goes through a plane of O₈, and leaves it partly filled, with O), the search's own cells rank 0.38 J/m² behind in the same DFT, and that pair was taken no further"], "bonding": "shortest distance across 1.70 Å (O–Ge, the film's atom first); contacts within 1.17 times their covalent radii and 0.7 Å of both atoms' shortest: O–Ge 1.9 per nm² at 1.70–1.73 Å, In–O 3.8 per nm² at 2.03–2.32 Å", "structure": {"cell_A": [[-7.391, -7.081, 0.0], [7.391, -7.081, 0.0], [0.0, 0.0, 56.0]], "symbols": "O O Ge O Ge O Ge O O O O Ge O Ge O Ge O O O O Ge O Ge O Ge O O O O Ge O Ge O Ge O O O O Ge O Ge O Ge O O O O Ge O Ge O Ge O O O O Ge O Ge O Ge O O O O Ge O Ge O Ge O O O O Ge O Ge O Ge O O O O Ge O Ge O Ge O O O O Ge O Ge O Ge O O O O Ge O Ge O Ge O O O O Ge O Ge O Ge O O O O Ge O Ge O Ge O O O O Ge O Ge O Ge O O O O Ge O Ge O Ge O O O O Ge O Ge O Ge O O O O Ge O Ge O Ge O O O O In In In In O O O O O O O O O O In In In In In In In In O O O O O O O O O O O O In In In In In In In In O O O O O O O O O O O O In In In In In In In In O O O O O O O O O O O O In In In In In In In In O O O O O O O O O O O O In In In In In In In In O O O O O O O O O O O O In In In In In In In In O O O O O O O O O O O O In In In In In In In In O O O O O O O O O O In In In In O O", "substrate_atoms": 162, "positions_from_the_learned_potential_A": [[-0.94, -5.15, 6.82], [-2.91, -3.05, 7.53], [1.49, -7.1, 8.92], [-0.14, -1.3, 8.12], [-1.86, -4.42, 7.97], [4.75, -7.35, 8.66], [3.93, -8.9, 8.57], [1.93, -5.46, 8.98], [-1.06, -3.73, 9.46], [3.9, -9.37, 10.28], [6.73, -7.45, 10.87], [-1.31, -4.34, 11.05], [-0.46, -5.86, 11.35], [0.34, -1.8, 11.51], [-2.89, -4.62, 11.74], [1.15, -6.08, 11.94], [-0.74, -3.03, 12.08], [3.76, -8.38, 12.87], [1.3, -6.62, 13.58], [-0.74, -4.89, 14.37], [3.56, -8.86, 14.54], [-3.02, -3.31, 14.83], [0.26, -6.21, 14.93], [-0.56, -2.03, 15.02], [-1.36, -3.56, 15.31], [4.19, -7.54, 15.49], [1.3, -5.81, 16.27], [-1.17, -4.05, 16.98], [4.19, -9.4, 17.77], [1.1, -6.29, 17.95], [-0.56, -0.74, 18.24], [-2.2, -3.64, 18.33], [-0.56, -6.54, 18.43], [3.56, -8.07, 18.72], [1.73, -4.97, 18.89], [-1.17, -3.23, 19.68], [3.76, -8.56, 20.39], [1.68, -6.85, 21.31], [-1.32, -3.69, 21.37], [-0.5, -5.2, 21.71], [0.33, -1.05, 21.76], [-2.98, -3.94, 21.84], [1.12, -5.47, 22.26], [-0.71, -2.35, 22.29], [3.88, -7.75, 23.03], [1.39, -5.95, 23.92], [-0.64, -4.24, 24.65], [3.81, -8.17, 24.74], [4.58, -9.69, 24.96], [0.37, -5.52, 25.29], [-0.39, -1.38, 25.16], [-1.2, -2.87, 25.62], [-0.71, -6.87, 25.7], [0.96, -5.14, 26.87], [3.99, -5.15, 6.82], [2.02, -3.05, 7.53], [6.42, -7.1, 8.92], [-2.61, -8.38, 8.12], [3.07, -4.42, 7.97], [-5.11, -7.35, 8.66], [1.46, -1.82, 8.57], [-0.54, -12.54, 8.98], [3.87, -3.73, 9.46], [1.43, -2.28, 10.28], [-3.12, -7.45, 10.87], [3.62, -4.34, 11.05], [4.47, -5.86, 11.35], [-2.12, -8.88, 11.51], [2.04, -4.62, 11.74], [6.08, -6.08, 11.94], [-3.2, -10.11, 12.08], [1.3, -1.3, 12.87], [6.22, -6.62, 13.58], [4.19, -4.89, 14.37], [1.1, -1.78, 14.54], [1.91, -3.31, 14.83], [5.19, -6.21, 14.93], [-3.02, -9.11, 15.02], [3.56, -3.56, 15.31], [-5.66, -7.54, 15.49], [-1.17, -12.89, 16.27], [3.76, -4.05, 16.98], [1.73, -2.31, 17.77], [6.03, -6.29, 17.95], [-3.02, -7.82, 18.24], [2.73, -3.64, 18.33], [4.37, -6.54, 18.43], [-6.29, -8.07, 18.72], [-0.74, -12.05, 18.89], [-3.63, -10.32, 19.68], [1.3, -1.47, 20.39], [6.77, -6.79, 21.13], [3.61, -3.73, 21.35], [4.43, -5.26, 21.54], [-2.21, -8.13, 21.72], [1.97, -3.99, 21.88], [-1.34, -12.62, 22.1], [-3.16, -9.48, 22.28], [-5.95, -7.79, 23.06], [6.26, -6.14, 23.71], [4.41, -4.27, 24.36], [-6.11, -8.27, 24.74], [2.06, -2.72, 25.09], [5.39, -5.54, 25.12], [-2.88, -8.6, 25.38], [-3.66, -10.17, 25.48], [4.3, -6.82, 25.69], [-0.86, -12.22, 26.32], [1.52, -12.23, 6.82], [-0.45, -10.13, 7.53], [-3.44, -7.1, 8.92], [2.32, -8.38, 8.12], [0.6, -11.5, 7.97], [-0.18, -7.35, 8.66], [-1.0, -8.9, 8.57], [-3.0, -5.46, 8.98], [1.4, -10.81, 9.46], [-1.03, -9.37, 10.28], [1.8, -7.45, 10.87], [1.16, -11.42, 11.05], [-5.39, -5.86, 11.35], [2.81, -8.88, 11.51], [-0.42, -11.7, 11.74], [-3.77, -6.08, 11.94], [1.73, -10.11, 12.08], [-1.17, -8.38, 12.87], [-3.63, -6.62, 13.58], [1.73, -11.97, 14.37], [-1.36, -8.86, 14.54], [-0.56, -10.39, 14.83], [-4.66, -6.21, 14.93], [1.91, -9.11, 15.02], [1.1, -10.64, 15.31], [-0.74, -7.54, 15.49], [-3.63, -5.81, 16.27], [1.3, -11.13, 16.98], [-0.74, -9.4, 17.77], [-3.83, -6.29, 17.95], [1.91, -7.82, 18.24], [0.26, -10.72, 18.33], [-5.49, -6.54, 18.43], [-1.36, -8.07, 18.72], [-3.2, -4.97, 18.89], [1.3, -10.32, 19.68], [-1.17, -8.56, 20.39], [-3.19, -6.79, 21.2], [1.12, -10.9, 21.3], [-5.38, -5.26, 21.58], [2.79, -8.09, 21.76], [-0.5, -11.07, 21.87], [-3.75, -5.48, 22.19], [1.7, -9.5, 22.38], [-1.22, -7.62, 23.06], [-3.57, -5.88, 23.88], [1.57, -11.49, 24.24], [-1.35, -8.14, 24.72], [-0.39, -9.62, 24.73], [-4.73, -5.47, 25.16], [2.12, -8.57, 25.09], [1.25, -9.81, 24.27], [-5.5, -6.94, 25.68], [-4.17, -4.67, 26.55], [4.45, -8.2, 49.18], [0.56, -1.25, 49.18], [-5.29, -7.99, 47.99], [2.91, -8.53, 47.99], [-1.19, -8.26, 47.43], [-1.19, -1.18, 48.02], [0.94, -7.9, 47.29], [6.31, -6.35, 46.97], [-1.3, -3.09, 46.97], [-3.32, -8.62, 47.29], [2.54, -10.3, 46.97], [-4.92, -6.22, 46.96], [0.85, -1.3, 46.33], [-1.03, -10.04, 46.45], [4.16, -8.15, 46.33], [-1.35, -6.48, 46.45], [-3.04, -3.05, 45.72], [0.65, -13.48, 45.71], [-2.97, -9.98, 45.56], [0.59, -6.55, 45.56], [-3.36, -6.64, 45.66], [4.79, -6.42, 45.52], [0.98, -9.89, 45.66], [0.22, -3.02, 45.52], [0.59, -11.65, 44.63], [2.41, -2.96, 44.73], [-2.98, -4.88, 44.63], [2.6, -6.49, 44.73], [-2.72, -8.29, 44.31], [0.34, -8.24, 44.31], [-1.4, -2.64, 44.19], [6.41, -6.81, 44.2], [0.36, -4.83, 44.35], [-5.04, -6.71, 44.18], [2.65, -9.82, 44.18], [4.64, -4.62, 44.35], [2.5, -4.73, 43.49], [-4.89, -4.73, 43.4], [-0.9, -12.04, 43.1], [2.26, -8.06, 43.11], [-1.48, -4.5, 43.1], [-4.65, -8.47, 43.11], [-1.19, -1.19, 42.7], [-1.19, -8.27, 42.77], [0.92, -1.04, 42.03], [-1.03, -6.25, 41.99], [-1.35, -10.28, 42.0], [4.09, -8.41, 42.03], [-3.36, -4.64, 41.92], [0.98, -11.9, 41.92], [2.62, -3.27, 41.91], [2.39, -6.19, 41.91], [0.71, -8.42, 41.55], [-1.04, -3.02, 41.52], [-3.09, -8.11, 41.55], [6.05, -6.43, 41.52], [-3.04, -10.04, 40.59], [0.66, -6.5, 40.59], [-3.04, -2.96, 40.59], [-6.74, -6.5, 40.59], [4.1, -6.73, 40.61], [-2.79, -6.26, 40.56], [0.91, -2.72, 40.61], [0.4, -10.27, 40.56], [0.6, -4.57, 39.63], [2.35, -9.98, 39.65], [4.4, -4.88, 39.63], [-4.74, -6.56, 39.66], [4.67, -8.36, 39.25], [0.33, -1.09, 39.26], [-1.31, -9.73, 39.26], [-1.08, -6.81, 39.26], [0.39, -11.95, 39.14], [2.34, -6.74, 39.18], [2.66, -2.71, 39.18], [-2.78, -4.58, 39.14], [-4.89, -4.73, 38.43], [2.51, -4.73, 38.39], [-0.93, -4.95, 38.08], [-5.15, -8.04, 38.06], [-1.45, -11.58, 38.08], [2.77, -8.49, 38.06], [-1.19, -8.27, 37.71], [-1.19, -1.18, 37.75], [0.92, -8.12, 37.0], [6.36, -6.25, 36.96], [-1.35, -3.2, 36.96], [-3.3, -8.41, 37.0], [4.03, -4.64, 36.88], [0.98, -4.81, 36.89], [2.62, -10.35, 36.88], [-5.0, -6.19, 36.88], [0.71, -1.34, 36.51], [-1.04, -10.1, 36.49], [4.3, -8.11, 36.52], [-1.34, -6.43, 36.49], [-3.04, -2.96, 35.55], [-6.73, -6.5, 35.55], [-3.04, -10.04, 35.55], [0.66, -6.5, 35.55], [-3.29, -6.73, 35.58], [4.61, -6.26, 35.52], [0.91, -9.8, 35.58], [0.4, -3.19, 35.53], [0.6, -11.65, 34.59], [2.35, -2.89, 34.62], [-2.99, -4.88, 34.59], [2.65, -6.56, 34.62], [-2.72, -8.36, 34.22], [0.33, -8.18, 34.22], [-1.31, -2.65, 34.23], [6.32, -6.81, 34.23], [0.39, -4.87, 34.11], [-5.05, -6.74, 34.14], [2.66, -9.79, 34.15], [4.61, -4.58, 34.11], [2.5, -4.73, 33.43], [-4.89, -4.73, 33.38], [-0.95, -12.0, 33.03], [2.22, -8.04, 33.02], [-1.44, -4.53, 33.03], [-4.6, -8.49, 33.02], [-1.2, -1.19, 32.64], [-1.19, -8.27, 32.7], [0.92, -1.05, 31.82], [-1.0, -6.27, 31.91], [-1.38, -10.27, 31.91], [4.08, -8.39, 31.79], [-3.35, -4.7, 31.92], [0.95, -11.83, 31.9], [2.69, -3.28, 31.92], [2.33, -6.18, 31.91], [0.73, -8.45, 31.5], [-1.05, -2.98, 31.41], [-3.1, -8.09, 31.51], [6.06, -6.46, 31.4], [-3.04, -9.91, 30.39], [0.66, -6.63, 30.38], [4.2, -10.13, 30.6], [-6.61, -6.39, 30.59], [3.99, -6.56, 30.61], [-2.75, -6.32, 30.44], [1.01, -2.86, 30.64], [0.38, -10.23, 30.43], [0.63, -4.61, 29.61], [2.34, -10.1, 29.62], [4.45, -4.85, 29.51], [-4.75, -6.47, 29.66], [-1.26, -9.7, 29.18], [-1.09, -6.75, 29.15], [0.36, -12.06, 29.05], [2.45, -6.69, 29.18], [2.55, -2.72, 29.23], [-2.76, -4.53, 29.18], [-4.87, -4.76, 28.47], [2.49, -4.7, 28.38], [-0.92, -4.93, 28.18], [-1.46, -11.42, 28.08], [3.95, -3.92, 26.99], [-1.13, -3.1, 27.3]], "relaxed_positions_A": [[-0.94, -5.15, 6.82], [-2.91, -3.05, 7.53], [1.49, -7.1, 8.92], [-0.14, -1.3, 8.12], [-1.86, -4.42, 7.97], [4.75, -7.35, 8.66], [3.93, -8.9, 8.57], [1.93, -5.46, 8.98], [-1.06, -3.73, 9.46], [3.9, -9.37, 10.28], [6.73, -7.45, 10.87], [-1.31, -4.34, 11.05], [-0.46, -5.86, 11.35], [0.34, -1.8, 11.51], [-2.89, -4.62, 11.74], [1.15, -6.08, 11.94], [-0.74, -3.03, 12.08], [3.76, -8.38, 12.87], [1.3, -6.62, 13.58], [-0.74, -4.89, 14.37], [3.56, -8.86, 14.54], [-3.02, -3.31, 14.83], [0.26, -6.21, 14.93], [-0.56, -2.03, 15.02], [-1.36, -3.56, 15.31], [4.19, -7.54, 15.49], [1.3, -5.81, 16.27], [-1.17, -4.05, 16.98], [4.19, -9.4, 17.77], [1.1, -6.29, 17.95], [-0.56, -0.74, 18.24], [-2.2, -3.64, 18.33], [-0.56, -6.54, 18.43], [3.56, -8.07, 18.72], [1.73, -4.97, 18.89], [-1.17, -3.23, 19.68], [3.76, -8.56, 20.39], [1.67, -6.85, 21.29], [-1.33, -3.68, 21.37], [-0.51, -5.2, 21.68], [0.32, -1.04, 21.76], [-2.99, -3.95, 21.84], [1.12, -5.47, 22.25], [-0.72, -2.34, 22.29], [3.88, -7.73, 23.02], [1.38, -5.97, 23.9], [-0.64, -4.25, 24.6], [3.81, -8.17, 24.73], [4.57, -9.7, 24.91], [0.37, -5.52, 25.28], [-0.4, -1.39, 25.14], [-1.21, -2.89, 25.57], [-0.72, -6.86, 25.7], [0.98, -5.13, 26.84], [3.99, -5.15, 6.82], [2.02, -3.05, 7.53], [6.42, -7.1, 8.92], [-2.61, -8.38, 8.12], [3.07, -4.42, 7.97], [-5.11, -7.35, 8.66], [1.46, -1.82, 8.57], [-0.54, -12.54, 8.98], [3.87, -3.73, 9.46], [1.43, -2.28, 10.28], [-3.12, -7.45, 10.87], [3.62, -4.34, 11.05], [4.47, -5.86, 11.35], [-2.12, -8.88, 11.51], [2.04, -4.62, 11.74], [6.08, -6.08, 11.94], [-3.2, -10.11, 12.08], [1.3, -1.3, 12.87], [6.22, -6.62, 13.58], [4.19, -4.89, 14.37], [1.1, -1.78, 14.54], [1.91, -3.31, 14.83], [5.19, -6.21, 14.93], [-3.02, -9.11, 15.02], [3.56, -3.56, 15.31], [-5.66, -7.54, 15.49], [-1.17, -12.89, 16.27], [3.76, -4.05, 16.98], [1.73, -2.31, 17.77], [6.03, -6.29, 17.95], [-3.02, -7.82, 18.24], [2.73, -3.64, 18.33], [4.37, -6.54, 18.43], [-6.29, -8.07, 18.72], [-0.74, -12.05, 18.89], [-3.63, -10.32, 19.68], [1.3, -1.47, 20.39], [6.76, -6.79, 21.12], [3.6, -3.73, 21.35], [4.42, -5.27, 21.52], [-2.2, -8.13, 21.72], [1.96, -3.99, 21.88], [-1.35, -12.62, 22.1], [-3.17, -9.47, 22.28], [-5.95, -7.79, 23.05], [6.26, -6.13, 23.7], [4.4, -4.27, 24.33], [-6.12, -8.27, 24.74], [2.05, -2.73, 25.06], [5.39, -5.53, 25.11], [-2.89, -8.59, 25.34], [-3.67, -10.17, 25.46], [4.3, -6.82, 25.68], [-0.85, -12.21, 26.3], [1.52, -12.23, 6.82], [-0.45, -10.13, 7.53], [-3.44, -7.1, 8.92], [2.32, -8.38, 8.12], [0.6, -11.5, 7.97], [-0.18, -7.35, 8.66], [-1.0, -8.9, 8.57], [-3.0, -5.46, 8.98], [1.4, -10.81, 9.46], [-1.03, -9.37, 10.28], [1.8, -7.45, 10.87], [1.16, -11.42, 11.05], [-5.39, -5.86, 11.35], [2.81, -8.88, 11.51], [-0.42, -11.7, 11.74], [-3.77, -6.08, 11.94], [1.73, -10.11, 12.08], [-1.17, -8.38, 12.87], [-3.63, -6.62, 13.58], [1.73, -11.97, 14.37], [-1.36, -8.86, 14.54], [-0.56, -10.39, 14.83], [-4.66, -6.21, 14.93], [1.91, -9.11, 15.02], [1.1, -10.64, 15.31], [-0.74, -7.54, 15.49], [-3.63, -5.81, 16.27], [1.3, -11.13, 16.98], [-0.74, -9.4, 17.77], [-3.83, -6.29, 17.95], [1.91, -7.82, 18.24], [0.26, -10.72, 18.33], [-5.49, -6.54, 18.43], [-1.36, -8.07, 18.72], [-3.2, -4.97, 18.89], [1.3, -10.32, 19.68], [-1.17, -8.56, 20.39], [-3.19, -6.79, 21.19], [1.12, -10.9, 21.31], [-5.38, -5.27, 21.56], [2.79, -8.09, 21.76], [-0.51, -11.07, 21.86], [-3.76, -5.48, 22.19], [1.7, -9.5, 22.37], [-1.21, -7.62, 23.05], [-3.58, -5.91, 23.88], [1.59, -11.48, 24.22], [-1.35, -8.14, 24.72], [-0.4, -9.63, 24.71], [-4.73, -5.48, 25.17], [2.11, -8.54, 25.05], [1.25, -9.81, 24.27], [-5.52, -6.94, 25.68], [-4.16, -4.67, 26.54], [4.46, -8.2, 49.16], [0.57, -1.24, 49.16], [-5.28, -7.99, 47.97], [2.92, -8.53, 47.97], [-1.18, -8.26, 47.41], [-1.18, -1.18, 48.0], [0.95, -7.9, 47.27], [6.32, -6.35, 46.95], [-1.28, -3.09, 46.95], [-3.31, -8.62, 47.27], [2.55, -10.3, 46.95], [-4.91, -6.22, 46.94], [0.86, -1.3, 46.31], [-1.02, -10.04, 46.43], [4.17, -8.14, 46.31], [-1.34, -6.48, 46.43], [-3.02, -3.05, 45.7], [0.67, -13.48, 45.69], [-2.96, -9.97, 45.54], [0.6, -6.55, 45.54], [-3.35, -6.64, 45.64], [4.8, -6.42, 45.5], [0.99, -9.89, 45.64], [0.23, -3.02, 45.5], [0.61, -11.65, 44.61], [2.42, -2.96, 44.71], [-2.97, -4.87, 44.61], [2.61, -6.48, 44.71], [-2.71, -8.29, 44.29], [0.35, -8.24, 44.29], [-1.39, -2.64, 44.18], [6.42, -6.81, 44.18], [0.38, -4.82, 44.33], [-5.03, -6.71, 44.16], [2.67, -9.82, 44.16], [4.66, -4.62, 44.33], [2.52, -4.72, 43.47], [-4.87, -4.72, 43.38], [-0.89, -12.03, 43.08], [2.28, -8.06, 43.09], [-1.47, -4.49, 43.08], [-4.63, -8.47, 43.09], [-1.18, -1.18, 42.68], [-1.18, -8.26, 42.75], [0.93, -1.04, 42.01], [-1.02, -6.25, 41.97], [-1.34, -10.28, 41.98], [4.1, -8.41, 42.01], [-3.35, -4.63, 41.9], [0.99, -11.89, 41.9], [2.64, -3.26, 41.89], [2.4, -6.18, 41.89], [0.72, -8.42, 41.53], [-1.03, -3.02, 41.5], [-3.08, -8.11, 41.53], [6.06, -6.43, 41.5], [-3.03, -10.03, 40.57], [0.67, -6.49, 40.57], [-3.03, -2.95, 40.57], [-6.72, -6.49, 40.57], [4.11, -6.73, 40.59], [-2.77, -6.26, 40.54], [0.92, -2.72, 40.59], [0.42, -10.27, 40.54], [0.62, -4.57, 39.61], [2.37, -9.97, 39.63], [4.42, -4.88, 39.61], [-4.73, -6.55, 39.64], [4.69, -8.35, 39.23], [0.35, -1.09, 39.24], [-1.3, -9.72, 39.24], [-1.06, -6.81, 39.24], [0.41, -11.95, 39.12], [2.36, -6.74, 39.16], [2.68, -2.71, 39.16], [-2.76, -4.58, 39.12], [-4.87, -4.72, 38.41], [2.52, -4.72, 38.37], [-0.92, -4.95, 38.06], [-5.14, -8.04, 38.04], [-1.44, -11.58, 38.06], [2.78, -8.49, 38.04], [-1.18, -8.27, 37.69], [-1.18, -1.18, 37.73], [0.93, -8.12, 36.98], [6.37, -6.25, 36.94], [-1.34, -3.2, 36.94], [-3.29, -8.41, 36.98], [4.04, -4.63, 36.87], [0.99, -4.81, 36.87], [2.64, -10.34, 36.86], [-4.99, -6.18, 36.86], [0.72, -1.34, 36.49], [-1.03, -10.1, 36.47], [4.31, -8.11, 36.5], [-1.33, -6.43, 36.47], [-3.03, -2.95, 35.53], [-6.72, -6.49, 35.53], [-3.03, -10.03, 35.53], [0.67, -6.49, 35.53], [-3.28, -6.73, 35.56], [4.62, -6.26, 35.5], [0.92, -9.8, 35.56], [0.42, -3.19, 35.51], [0.62, -11.65, 34.57], [2.37, -2.89, 34.6], [-2.97, -4.88, 34.57], [2.66, -6.55, 34.6], [-2.7, -8.35, 34.2], [0.35, -8.17, 34.2], [-1.3, -2.64, 34.21], [6.33, -6.81, 34.21], [0.41, -4.87, 34.09], [-5.03, -6.74, 34.12], [2.68, -9.79, 34.13], [4.63, -4.58, 34.09], [2.52, -4.72, 33.41], [-4.88, -4.73, 33.36], [-0.93, -12.0, 33.01], [2.23, -8.04, 33.01], [-1.43, -4.53, 33.01], [-4.58, -8.49, 33.01], [-1.18, -1.18, 32.63], [-1.17, -8.27, 32.69], [0.94, -1.05, 31.81], [-0.99, -6.27, 31.9], [-1.37, -10.27, 31.89], [4.09, -8.38, 31.79], [-3.33, -4.69, 31.91], [0.96, -11.84, 31.88], [2.71, -3.27, 31.9], [2.35, -6.18, 31.88], [0.74, -8.45, 31.49], [-1.04, -2.97, 31.38], [-3.08, -8.09, 31.49], [6.07, -6.47, 31.37], [-3.03, -9.91, 30.38], [0.68, -6.63, 30.37], [4.22, -10.13, 30.6], [-6.61, -6.4, 30.58], [4.0, -6.57, 30.59], [-2.73, -6.32, 30.43], [1.04, -2.86, 30.63], [0.39, -10.23, 30.42], [0.63, -4.6, 29.59], [2.36, -10.11, 29.63], [4.47, -4.85, 29.49], [-4.73, -6.47, 29.67], [-1.25, -9.7, 29.16], [-1.07, -6.75, 29.13], [0.38, -12.06, 29.02], [2.46, -6.69, 29.16], [2.57, -2.71, 29.2], [-2.74, -4.52, 29.17], [-4.84, -4.76, 28.48], [2.5, -4.7, 28.38], [-0.91, -4.93, 28.18], [-1.44, -11.43, 28.08], [3.96, -3.93, 26.96], [-1.16, -3.12, 27.25]], "largest_force_eV_per_A": 0.037}, "notes_on_the_results": {"warnings": ["Alone, the slab of GeO₂ has states deep in its gap, as a face that isn't fully reconstructed does. Its bare levels, the dipole and the work may therefore be far from a real surface's, and so may the line-up where the crystals hardly bond.", "In₂O₃'s bare levels, and so the dipole, are those of its partly filled plane, and may be far from a real surface's. So may the line-up, where the crystals hardly bond.", "The joined cell has rearranged, moving an atom of Ge in GeO₂ by 1.3 Å and an atom of O in In₂O₃ by 2.8 Å, and another search could end elsewhere.", "The crystals have begun to react or mix, and the values include that. These atoms have lost at least half of their shortest bonds to their own crystal, and are bonded to the other: 1 O of In₂O₃ (from In to Ge).", "Alone, the slab of GeO₂ has rearranged, moving an atom of O by 2.0 Å. Its bare levels are that slab's, and the work is measured against it.", "The method joins the film to the table's slab again only where under 0.5 J/m² of work is left, so this joined cell is the search's own, and may not be the lowest. A lower one would have a higher work, and could have another line-up and dipole.", "The comparison with measurements had each search's own bare slabs and joined cell, so it doesn't test a work that is found this way."]}, "run_times": ["structure search with the learned potential PET-MAD and D3 (322 atoms): 1,420 s on 16 vCPUs (Intel Xeon).", "r²SCAN+rVV10 potentials and edges of a bulk crystal in our DFT code, 2 runs (9 to 40 atoms): 4 to 42 s each on 16 vCPUs (AMD EPYC, Intel Xeon).", "HSE06 band edges of a bulk crystal in our DFT code (9 atoms): 9 s on 16 vCPUs (AMD EPYC).", "HSE06 band edges of a bulk crystal in our DFT code (40 atoms): 15 s on 60 vCPUs (AMD EPYC).", "r²SCAN+rVV10 relaxation of a slab in our DFT code, 5 runs (160 to 322 atoms): 132 to 2,875 s each on 16 vCPUs (AMD EPYC, Intel Xeon).", "r²SCAN+rVV10 single point of a slab in our DFT code, 5 runs (160 to 322 atoms): 83 to 348 s each on 16 vCPUs (AMD EPYC).", "r²SCAN+rVV10 single point of the table's slab in our DFT code (162 atoms): 46 s on 16 vCPUs (Intel Xeon).", "HSE06 band edges of GeO₂, at listed points and over the zone, in our DFT code (9 atoms): 12 s on 16 vCPUs (Intel Xeon).", "HSE06 band edges of In₂O₃, at listed points and over the zone, in our DFT code (40 atoms): 23 s on 16 vCPUs (Intel Xeon)."]}